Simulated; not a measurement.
{"formula": "NaAt", "space_group": "Fm-3m", "property": "orbital make-up of the electronic states", "method": {"name": "r²SCAN+rVV10, with Löwdin's projections of the states", "program": "our DFT code", "known_error": "In our tests on 61 crystals, our DFT code and VASP agreed within 0.05 eV on a centre and 1 point on a share nine times in ten, but another choice of orbitals often changes a share by 10 to 60% of itself, and typically moves a centre by 0.1 eV, or by 0.3 for an early metal's d and 0.7 for a metal's p."}, "notes": ["Our DFT code projects the states on free atoms' orbitals, made orthogonal by Löwdin's method, and our own script averages over energy, so counts and shares are approximate.", "A shell's centre is the mean energy of the middle 80% of its filled states, over all its element's atoms, and its marks are the means around their 10% and 90% points. Its count includes its share of the bonds, so a formally empty shell has one too.", "Energies are from the valence-band top, and states are counted down to −17 eV. A shell may have gaps between its marks, so its centre is a mean and needn't be a level. Weight in a distant band can pull a mark far out, and the centre too.", "The shares of the highest filled and the lowest empty state are means over any states that are degenerate with them. Those within 0.3 eV can differ, since a flatter band nearby can outweigh that state.", "These states are calculated without spin–orbit coupling, which would split At 6p.", "The remaining notes are on the crystal's structure and ground state.", "Nearly all the compounds of At from which the hull is built are copies of like elements' compounds, so a missing competing phase is likelier than usual.", "Spin–orbit coupling, left out unless a result names it, is strong in At. In our r²SCAN tests it raised four astatides' formation energies by 0.2 eV per At atom, lowered KAtF₄'s by as much, and narrowed the astatides' gaps by up to 0.9 eV.", "The gap in r²SCAN+rVV10 is typically 20 to 30% too narrow, by our tests.", "With spin–orbit coupling a gap in r²SCAN+rVV10 is usually too narrow, so it needn't be nearer the real one than the gap without."], "caution": "Some of these results are doubtful; see the notes after them.", "structure": {"cell": {"a": 6.586}, "sites": [["Na", "4a", 0, 0, 0], ["At", "4b", 0.5, 0.5, 0.5]], "relaxed_in": "r²SCAN+rVV10", "starting_structure": "a guess, made by putting other elements into another crystal's structure, with its cell estimated from like compounds, by learned potentials and a fit to DFT's volumes"}, "values": {"filled_shells": {"At 6p": {"electrons_per_atom": 5.7, "centre_eV": -1.03, "lower_mark_eV": -2.0, "upper_mark_eV": -0.3}}, "shares_within_0.3_eV_of_the_valence_band_top_percent": {"At 6p": 99, "the rest": 1}, "shares_within_0.3_eV_of_the_conduction_band_bottom_percent": {"At 6p": 4, "the rest": 96}, "shares_of_the_highest_filled_state_percent": {"At 6p": 100}, "shares_of_the_lowest_empty_state_percent": {"the rest": 100}}, "ground_state": {"method": "r²SCAN+rVV10", "program": "our DFT code", "energy_above_hull_meV_per_atom": 0, "magnetic_order": "none"}, "notes_on_the_results": {"notes": ["The rest of the states lies in shells that aren't named, such as most elements' outer s, or in no orbital, as between the atoms. At the conduction-band bottom it is so large that the named shells are a poor description. Most metals' empty p shells aren't projected on, so their neighbours' counts and shares take in part of that weight."]}, "run_times": {"this_property": ["Our DFT code, r²SCAN+rVV10 single point with density of states (2 atoms, 7×7×7 k-mesh, 15×15×15 k-mesh for the density of states): 8 s on 4 vCPUs (Intel Xeon)."]}}